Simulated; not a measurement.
{"film": "amorphous Ga₂O₃", "defect": "one added Cl", "series": "Added Cl atoms in amorphous Ga₂O₃, from site to site", "method": "Plane-wave PAW DFT in our DFT code, at the one k-point (¼, ¼, ¼) and at the film's own fixed lattice. r²SCAN found the structures, with the middle of a smooth cutoff at 330 eV in the searches and then at 540 eV. HSE06, DD-PBE0 and HISS are single points at those structures, at 510 eV. DD-PBE0 has 1/ε∞ = 0.307 of exact exchange, by the film's calculated ε∞, and HISS is a double range-separated hybrid. An even number of electrons was relaxed without spin, and then tested for a lower magnetic state in r²SCAN, but not in the hybrids. \"HSE06, relaxed\" is no single point, but has each structure converged again in HSE06. At each charge DFT relaxed starting structures about the site. Where a first round of those gave a form of the wanted sort, with an even number of electrons, a learned potential proposed more. The lowest form of that sort was taken, which needn't be the lowest in the cell. Where hops were searched, it then settled, step by step, into any lower minimum that it reaches with its charge kept, either over less than 0.2 eV or, if that minimum is no hop away, by a way no higher than its lowest hop. The film wasn't annealed about it. Only the ion Cl⁻ was searched, between the film's atoms or in the place of an O that it pushes out. The first starts lay within about 3.5 Å of the chosen O, and were followed wherever they relaxed to. A hop moves the defect by over 1.5 Å, or changes which anions are bonded to each other. It keeps its charge all the way, and in r²SCAN has a barrier back of at least 0.15 eV. Ways on which the charge leaves for a band weren't aimed at, and don't count. A move of under 2.5 Å counts only if the ion both loses a metal and gains one. Changing places with an O was hardly searched. A hop may only cross the void that it's in, and leaving that can take several times as much, so the lowest doesn't show how mobile it is. A hop's barrier is r²SCAN's highest saddle over the start, with no zero-point energy or correction for images. Where it has several, those within 0.1 eV of that one were tested too, and some lower ones, as where its prefactor is large. Its rate adds the waiting time over any of them that lengthens the wait by a quarter or more in some method. An untested one may still be the slowest. A rate is along that one way, and counts no time in any minimum but the start. A hop's end may fall further. A single hop may be undone, so these aren't the activation energies of diffusion. Climbing-image nudged elastic bands (NEBs) ran towards the likeliest neighbouring minima. A saddle was sought at each hump, and any that converged was relaxed down both sides, until saddles, or NEBs with no hump, joined the two ends, or a few rounds had run. The lowest hops found are given, with each sort of end in turn. Rates are from harmonic transition-state theory with quantum modes and no thermal expansion, times Skodje and Truhlar's tunnelling factor for a parabolic barrier. A prefactor is one saddle's rate divided by exp(−barrier/kT), so it includes the zero-point energy, which the barrier leaves out. Every method's rate has r²SCAN's prefactor, in which any other mode within 15 cm⁻¹ of zero counts as 15. The modes are the whole cell's, at the lower cutoff. Structures and charges are r²SCAN's. A way that was still unjoined after a few rounds of NEBs was dropped, unless those put it under every joined hop, in which case more were run. In, Ga and Zn count as bonded to O, F or N within 2.65, 2.35 and 2.5 Å, and to Cl within 0.35 more. Two anions are bonded within 2.1 Å, or 2.3 with Cl. A metal's count of O leaves out an added O₂. Its bond to O is broken or made if it passes that length by 0.15 Å on both sides.", "film's_making": "The film is modelled by 8 cubic, periodic and stoichiometric cells of 180 atoms, with no surface and no hydrogen of their own. A learned potential cooled each from a melt, at 10 K/ps from 1,900 to 700 K, at no pressure. r²SCAN relaxed the cells to zero pressure, though a cube keeps a shear stress of about 1 GPa, and aged them: it put a vacancy (neutral, and +2) or a proton at each O, or a hydride beside each metal atom, relaxed, undid that and relaxed again, and kept any form that was over 0.04 eV lower with no O–O or metal–metal bond. A wider search can still find lower ones. A sputtered or ALD film isn't made so, and its structure may differ.", "known_errors": "At 14 sites of seven such defects in two compositions, r²SCAN's search was repeated with about twice the starts and paths. Two, of F and Cl in an O's place, found lower starts and hadn't ended. Of the others' 14 lowest barriers, eight stayed within 0.05 eV, and six fell, by 3 to 23%, so a lower hop is often missed. Converged again in cells four times as large, in r²SCAN at the lower cutoff, 13 barriers moved by 0.06 eV (root mean square; 4% of their mean), and one of them by about 20%. Another, which moves 26 atoms, didn't converge there. At the same structures, 94 r²SCAN barriers, none of them O₂'s, differed in VASP by 0.05 eV (root mean square; 4% of their mean), and the oxide ion's by 9%. Against the RPA at the same structures, 131 barriers of F, Cl, N₂ and the oxide ion differed by 8% in r²SCAN, 4% in HSE06, 5% in DD-PBE0 and 14% in HISS (root mean squares, over their mean of 1.3 eV). These defects' prefactors weren't tested, and nor was the harmonic approximation.", "lab_check": "We know of no measured barrier or rate that is surely this defect's, so these values are unchecked.", "cell": {"atoms": "Ga72 O108", "side_Å": 12.87, "film's_density_g/cm³": 5.26}, "site": "cell 5, site 136, an O that was chosen at random, apart from its cell's others", "charges": [{"charge": "−1", "start": {"it_is": "a chloride ion", "its_anions": [{"atom": "Cl", "its_metals_(and_how_many_O_each_has)": "Ga at 2.31 Å (3 O), Ga at 2.35 Å (4 O)", "Bader_charge_e": -0.62}]}, "search": "21 relaxations at neighbouring places, 39 NEBs and 8 saddles, some of which may be the same", "hops": [{"hop": "Cl moves to another place", "its_move_Å": 1.74, "its_metals": {"kept": "Ga", "lost": "Ga", "gained": "Ga"}, "saddles_on_the_way": 1, "film's_change": {"furthest_move": "O by 2.11 Å", "move_over_0.5_Å": "6 O, 1 Cl and 2 Ga", "bonds_broken": "4 Ga–O", "bonds_made": "5 Ga–O"}, "saddle": {"its_unstable_mode_moves_most": "Cl", "its_anions": [{"atom": "Cl", "its_metals_(and_how_many_O_each_has)": "Ga at 2.27 Å (4 O)", "Bader_charge_e": -0.66}], "atoms_within_3.5_Å_of_the_moving_Cl_xyz": "Cl 0.00 0.00 0.00; Ga -0.53 0.79 2.06; O 1.29 -0.70 -2.43; O 1.90 -2.14 0.54; O 0.50 2.39 1.63; Ga -2.83 0.89 -0.09; Ga -1.89 -2.31 0.34; O -2.80 -0.83 0.83; O -0.08 -1.05 2.86; O -2.45 0.09 -1.84; O -2.16 1.51 1.57; Ga 2.18 -1.88 -1.29; O -1.80 -2.47 -1.46; Ga -1.50 1.43 -2.73; Ga 2.14 1.77 2.02; Ga 1.60 1.08 -2.84; O 0.24 2.27 -2.58", "imaginary_wavenumber_cm⁻¹": 66}, "end": {"it_is": "a chloride ion", "its_anions": [{"atom": "Cl", "its_metals_(and_how_many_O_each_has)": "Ga at 2.37 Å (4 O), Ga at 2.40 Å (4 O)", "Bader_charge_e": -0.66}]}, "end_over_the_start_eV": {"r²SCAN": 1.53, "HSE06": 1.57, "DD-PBE0": 1.6, "HISS": 1.67}, "barrier_eV": {"r²SCAN": 1.91, "HSE06": 2.05, "DD-PBE0": 2.11, "HISS": 2.3, "HSE06, relaxed": 2.05}, "barrier's_range_across_methods": {"eV": 0.4, "percent_of_their_mean": 19}, "zero-point_change_eV": -0.08, "rates": {"100 °C": {"prefactor_THz": 78.0, "log10_of_the_rate_per_second": {"r²SCAN": -11.9, "HSE06": -13.7, "DD-PBE0": -14.6, "HISS": -17.2, "HSE06, relaxed": -13.9}, "range_in_decades": 5.3}, "250 °C": {"prefactor_THz": 56.0, "log10_of_the_rate_per_second": {"r²SCAN": -4.6, "HSE06": -6.0, "DD-PBE0": -6.6, "HISS": -8.4, "HSE06, relaxed": -6.0}, "range_in_decades": 3.8}, "400 °C": {"prefactor_THz": 49.0, "log10_of_the_rate_per_second": {"r²SCAN": -0.6, "HSE06": -1.6, "DD-PBE0": -2.1, "HISS": -3.6, "HSE06, relaxed": -1.7}, "range_in_decades": 3.0}}, "notes": ["At the end, relaxing in HSE06 led to another structure, with a move of 0.6 Å, so that has no value."]}]}], "note_on_the_runs": "A run of rough relaxations has up to four, with the time of all and the steps of the longest.", "run_times": ["rough r²SCAN relaxations of a search, in our DFT code, 6 runs (181 atoms): 176 to 1,064 s each on 4 vCPUs (AMD EPYC, Intel Xeon).", "rough r²SCAN bands, with their saddles and descents, in our DFT code, 39 runs (181 atoms): 221 to 3,878 s each on 4 vCPUs (AMD EPYC, Intel Xeon).", "r²SCAN saddle search and single point, in our DFT code (181 atoms): 286 s on 8 vCPUs (Intel Xeon).", "single points in HSE06, DD-PBE0, HISS, with the search for lower states, in our DFT code, 2 runs (181 atoms): 46 to 71 s each on one H100.", "HSE06 saddle search and single point, in our DFT code (181 atoms): 29 s on one H100.", "r²SCAN relaxation and single point, in our DFT code (181 atoms): 239 s on 8 vCPUs (Intel Xeon).", "HSE06 relaxation and single point, in our DFT code (181 atoms): 34 s on one H100.", "the whole cell's rough r²SCAN force constants, by finite differences, in our DFT code, 2 runs (181 atoms): 184 to 190 s each on one H100."]}